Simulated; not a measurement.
{"formula": "Y5Rh6In", "space_group": "Immm", "property": "Bader charges", "method": {"name": "r²SCAN, with Bader's analysis of the density", "program": "our DFT code", "known_error": "In our tests on over 100 crystals, our DFT code's and VASP's mean charges of an element differed by 0.01 e in the median, and by about 0.3 e at most, in perchlorates, where our DFT code's match a calculation with all the electrons."}, "notes": ["Sites are numbered by element in the order of the structure's list, and are given only where an element's atoms differ by 0.05 e or more.", "A Bader charge is not an oxidation state: in a salt it's usually smaller, and in an alloy it also counts how the atoms share the space.", "Our own script averages the atoms' charges, and gives any maximum of the density on a bond between two like atoms of a non-metal or metalloid to those atoms.", "Electrons between the atoms, as in an electride, count as an atom's unless the density has a maximum there."], "structure": {"cell": {"a": 4.768, "b": 6.788, "c": 14.28}, "sites": [["Y", "2a", 0, 0, 0], ["Y", "4i", 0, 0, 0.3432], ["Y", "4j", 0.5, 0, 0.1703], ["Rh", "4h", 0, 0.2555, 0.5], ["Rh", "8l", 0, 0.2498, 0.1654], ["In", "2d", 0.5, 0, 0.5]], "relaxed_in": "r²SCAN", "starting_structure": "a guess, made by putting other elements into another crystal's structure, and relaxing or resizing it with learned potentials"}, "values": {"mean_charges_e": {"Y": 1.61, "Rh": -1.39, "In": 0.29}, "charges_of_unlike_sites_e": {"Rh1": -1.32, "Rh2": -1.43}, "mean_basin_volumes_Å3": {"Y": 14.1, "Rh": 23.6, "In": 18.5}}, "ground_state": {"method": "r²SCAN", "program": "our DFT code", "energy_above_hull_meV_per_atom": 13, "magnetic_order": "none"}, "run_times": {"this_property": ["Our DFT code, r²SCAN single point with Bader charges (12 atoms, 432 k-points): 15 s on 16 vCPUs (AMD EPYC)."]}}